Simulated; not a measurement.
{"formula": "BaCu2F8", "space_group": "I-4", "property": "magnetic ground state among collinear orders", "method": {"name": "r²SCAN", "program": "dft", "known_error": "On insulators without a U in our tests, it told rightly whether a magnet has a net moment or is an antiferromagnet in 124 of 135, missed measured ordered moments by 0.4 μB on average, and gave an order to 9 of 22 that really have none. Its competing phases and elements may have used any of our builds. Put on one zero, their energies agreed within 0.13 meV per atom in nine of ten, but about one magnetic run in fifty ended in another state."}, "notes": ["In our tests on oxides and fluorides of Cu or Ag that is beyond divalent, the gap in r²SCAN was typically 45 to 65% narrower than HSE06's, which may itself be too wide."], "caution": "Some of these results are doubtful; see the notes after them.", "structure": {"cell": {"a": 9.422, "c": 7.139}, "sites": [["Ba", "2a", 0, 0, 0], ["Ba", "2c", 0, 0.5, 0.25], ["Cu", "8g", 0.1611, 0.2127, 0.6198], ["F", "8g", 0.0139, 0.8211, 0.689], ["F", "8g", 0.0497, 0.7904, 0.2799], ["F", "8g", 0.1199, 0.6154, 0.9611], ["F", "8g", 0.1632, 0.2608, 0.0441]], "relaxed_in": "r²SCAN", "starting_structure": "a guess, made by putting other elements into another crystal's structure, and relaxing or resizing it with learned potentials"}, "values": {"magnetic_order": "none", "kind_of_order_is_decided_in_this_method": true, "net_moment_μB_per_formula_unit": 0.0}, "ground_state": {"method": "r²SCAN", "program": "dft", "energy_above_hull_meV_per_atom": 63}, "notes_on_the_results": {"notes": ["Learned potentials relaxed some other structures of this formula and put them higher, and DFT didn't calculate them, so one may still be lower.", "No moments survive from a start with parallel spins."]}}